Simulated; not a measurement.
{"material": "amorphous Si₆₇La₂₅Ti₈ oxide", "family": "silicate, aluminate and oxynitride glasses", "design": {"Al": 0, "Mg": 0, "Sr": 0, "La": 25, "Y": 0, "Sc": 0, "Ta": 0, "Ti": 8, "nitrogen": 0}, "nominal_atomic_percent": {"Si": 23.3, "La": 8.7, "Ti": 2.78, "O": 65.22}, "method": "One small cell of this glass, which a learned potential quenched from the melt. r²SCAN in the DFT code relaxed the atoms without spin, in a cell whose volume the potential had set, and HSE06 was run on the result. A gap lies between a cell's highest filled and lowest empty levels at Γ, so tail and defect states count. The formation energy is from the elements' crystals and O₂ and N₂ molecules, with no correction. The quench is many orders of magnitude faster than any real melt's, and the glass has no hydrogen or pores, so a deposited film may be denser or lighter. This composition may crystallise or unmix when it is really melted.", "check_against_measurements": "None of these values has been checked against measurements.", "atoms_in_the_cell": {"La": 8, "O": 54, "Si": 19, "Ti": 2}, "shows_crystalline_order": false, "formation_energy_ev_per_atom": -3.168, "r2scan_gap_ev": 3.823, "hse06_gap_ev": 5.163, "relaxation": {"converged": true, "steps": 8, "energy_change_ev": -0.134, "largest_force_left_ev_per_angstrom": 0.034}, "structure_from_the_learned_potential": {"cubic_cell_side_angstrom": 10.784, "positions_angstrom": {"La": [[3.013, 6.48, 8.661], [8.352, 4.329, 1.651], [2.841, 10.538, 9.357], [4.667, 8.91, 5.918], [5.749, 1.762, 3.31], [1.405, 4.595, 1.616], [7.323, 9.257, 2.521], [6.171, 8.408, 9.333]], "O": [[5.268, 6.772, 7.343], [5.314, 8.111, 1.786], [7.628, 9.757, 0.17], [7.885, 6.806, 9.726], [6.683, 9.826, 4.729], [3.471, 1.73, 10.553], [2.907, 9.283, 1.988], [2.652, 2.972, 2.803], [9.48, 0.8, 0.785], [1.484, 8.242, 9.333], [2.528, 0.447, 6.807], [6.319, 6.043, 5.039], [4.489, 0.702, 5.117], [9.082, 10.147, 5.69], [0.061, 4.076, 6.066], [9.797, 7.852, 8.116], [9.889, 5.337, 8.661], [4.498, 9.698, 10.668], [0.958, 7.872, 3.026], [8.576, 0.625, 9.04], [0.762, 9.903, 5.24], [6.055, 5.709, 2.401], [10.204, 0.129, 3.274], [4.447, 2.081, 7.433], [6.01, 4.238, 6.902], [3.34, 8.058, 4.32], [0.521, 10.091, 7.891], [3.994, 9.048, 8.081], [0.475, 3.139, 8.543], [1.503, 5.135, 9.994], [5.277, 10.573, 2.276], [4.537, 4.251, 4.167], [10.146, 9.581, 10.114], [9.688, 2.74, 2.558], [7.297, 0.916, 6.659], [9.485, 8.442, 3.823], [6.014, 2.83, 1.108], [7.087, 3.787, 3.732], [6.922, 9.178, 7.197], [3.769, 4.597, 0.941], [7.898, 6.174, 7.166], [8.959, 2.744, 7.42], [10.734, 6.481, 5.047], [1.875, 4.904, 4.314], [10.212, 4.042, 0.168], [4.698, 4.003, 9.208], [2.939, 6.659, 2.047], [6.699, 2.424, 8.708], [0.209, 1.494, 6.415], [4.721, 6.758, 10.35], [2.823, 2.764, 5.5], [7.807, 0.807, 2.786], [9.91, 5.987, 2.548], [1.939, 5.873, 6.786]], "Si": [[2.553, 7.987, 2.941], [0.069, 8.822, 8.867], [0.116, 4.419, 9.529], [5.453, 3.223, 8.032], [0.938, 0.081, 6.541], [10.529, 2.894, 7.096], [2.979, 3.694, 4.18], [3.618, 1.524, 6.16], [8.835, 6.547, 8.467], [7.918, 1.656, 7.971], [10.098, 9.855, 4.479], [9.333, 1.198, 2.372], [4.441, 9.48, 1.465], [5.998, 4.962, 3.861], [6.386, 5.822, 6.678], [0.962, 5.355, 5.648], [8.91, 10.593, 10.419], [10.445, 7.089, 3.584], [7.51, 10.176, 6.092]], "Ti": [[4.519, 3.122, 0.116], [4.604, 6.287, 1.267]]}}, "structure_relaxed_by_dft": {"cubic_cell_side_angstrom": 10.784, "positions_angstrom": {"La": [[3.018, 6.481, 8.687], [8.287, 4.282, 1.647], [2.864, 10.533, 9.356], [4.674, 8.884, 5.89], [5.746, 1.764, 3.296], [1.395, 4.551, 1.612], [7.297, 9.227, 2.517], [6.178, 8.425, 9.338]], "O": [[5.29, 6.781, 7.368], [5.288, 8.102, 1.806], [7.654, 9.737, 0.181], [7.897, 6.843, 9.674], [6.696, 9.798, 4.753], [3.574, 1.734, 10.585], [2.891, 9.271, 1.973], [2.632, 2.961, 2.833], [9.503, 0.793, 0.774], [1.493, 8.258, 9.31], [2.511, 0.485, 6.818], [6.276, 6.065, 5.041], [4.506, 0.697, 5.153], [9.105, 10.167, 5.711], [0.034, 4.099, 6.069], [9.822, 7.838, 8.068], [9.906, 5.34, 8.662], [4.49, 9.696, 10.673], [0.932, 7.84, 2.974], [8.548, 0.636, 9.053], [0.777, 9.957, 5.227], [6.08, 5.698, 2.402], [10.185, 0.113, 3.255], [4.445, 2.079, 7.453], [5.985, 4.24, 6.869], [3.285, 8.035, 4.319], [0.521, 10.106, 7.873], [4.03, 9.086, 8.078], [0.473, 3.152, 8.545], [1.515, 5.118, 10.002], [5.273, 10.555, 2.284], [4.532, 4.247, 4.111], [10.13, 9.571, 10.067], [9.674, 2.718, 2.554], [7.295, 0.9, 6.669], [9.49, 8.451, 3.855], [6.076, 2.898, 1.115], [7.074, 3.782, 3.754], [6.959, 9.168, 7.224], [3.784, 4.554, 0.954], [7.912, 6.137, 7.135], [8.936, 2.765, 7.437], [10.755, 6.501, 5.053], [1.875, 4.911, 4.335], [10.223, 4.034, 0.174], [4.711, 4.045, 9.19], [2.929, 6.64, 2.032], [6.686, 2.44, 8.702], [0.184, 1.524, 6.42], [4.759, 6.718, 10.386], [2.861, 2.797, 5.524], [7.79, 0.786, 2.753], [9.818, 6.007, 2.571], [1.916, 5.871, 6.823]], "Si": [[2.537, 7.973, 2.923], [0.072, 8.819, 8.829], [0.121, 4.426, 9.543], [5.444, 3.238, 8.018], [0.931, 0.119, 6.541], [10.509, 2.922, 7.113], [2.975, 3.705, 4.188], [3.627, 1.53, 6.169], [8.848, 6.545, 8.429], [7.901, 1.655, 7.973], [10.108, 9.867, 4.486], [9.317, 1.182, 2.356], [4.426, 9.468, 1.471], [5.996, 4.965, 3.868], [6.386, 5.824, 6.679], [0.966, 5.369, 5.661], [8.912, 10.586, 10.416], [10.42, 7.087, 3.587], [7.526, 10.161, 6.105]], "Ti": [[4.59, 3.131, 0.087], [4.601, 6.239, 1.284]]}}, "run_times": ["a learned potential's quench at 7 K/ps in LAMMPS, 4 melts to a run, 4 runs (397 to 402 atoms): 2,738 to 4,315 s each on 4 vCPUs (AMD EPYC).", "a learned potential's quench of 6 small cells in LAMMPS (83 atoms): 227 s on 4 vCPUs (AMD EPYC).", "r²SCAN relaxation, 6 runs (78 to 83 atoms): 73 to 128 s each on 16 vCPUs (AMD EPYC).", "r²SCAN single point, 6 runs (78 to 83 atoms): 6 to 31 s each on 16 vCPUs (AMD EPYC).", "HSE06 single point, 6 runs (78 to 83 atoms): 13 to 71 s each on 16 vCPUs (AMD EPYC, Intel Xeon)."]}